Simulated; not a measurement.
{"property": "nucleation of a metal on a surface: a small cluster, flat against heaped", "metal": "Sb", "atoms": 5, "substrate": "a free monolayer of MoS₂, with one top S in 16 missing", "series": ["Sb clusters on a free monolayer of MoS₂, with one top S in 16 missing, by the number of atoms", "Clusters of 5 atoms on a free monolayer of MoS₂, with one top S in 16 missing, by the metal", "Clusters of 5 Sb atoms, by the substrate"], "slab": "The sheet has the bulk crystal's lattice, and one atom is held so that it can't drift. Its cell has 47 atoms.", "method": "Plane-wave PAW DFT, with a dipole correction, a 2×2 k-mesh and 0.03 eV of Gaussian smearing, from which the energies are extrapolated to none. r²SCAN+rVV10 (cutoff 450 eV) chose the structures. PBEsol (420 eV) and rev-vdW-DF2 (420 eV) relaxed those again wherever they give a value, with no wider search. All are on r²SCAN+rVV10's lattice. In the DFT code each final energy had a search for lower electronic states with collinear spins, which doesn't try every magnetic order. There is no spin–orbit, zero-point or thermal term, and no vibrations were calculated. The free atom is in each method's lowest state, which needn't be the real atom's.", "search": "The learned potentials PET-MAD-S v1.6.0 and PET-OMat-S v1.0.0 (with D3) and a third one relaxed 470 random, grown and altered starts, and any that split or came within 4.3 Å of its periodic image was dropped. r²SCAN+rVV10 at 450 eV on a 1×1 k-mesh shifted off Γ began to relax 20 of their low structures, and went on with 5, of which 3 had the full settings. A potential also chose some of the relaxations' steps, but every structure here ends on DFT's own forces (at most 0.06 eV/Å, or 0.08 in the other relaxed methods).", "definitions": "A cluster is heaped if an atom sits on top of others, or stands over 1.2 Å above one and clearly further from the slab, so an upright one counts. Any other is called flat, and can be tilted, puckered or even three-dimensional. Either may be a saddle. One under which a bond of the slab has parted counts apart, as reacted. Reactions, alloying and defects weren't searched for. But for their difference, the energies are of the lower of flat and heaped, and a positive binding is a gain.", "known_errors": "This method missed our own marks against measurements. In r²SCAN+rVV10, dimers' binding on metals had a median error of 47% (0.09 eV; always guessing the measured median gives 34%), too strong in 6 of 14, with the right sign in 10 of 11 changes over 0.1 eV. Lone atoms' binding, nearly all on metals, had a median error of 26% (0.53 eV; always guessing the measured median gives 15%), too strong in 21 of 26, with the right sign in 48 of 62 changes over 0.1 eV. Whether the flat cluster of six is the lower gave the observed wetting in 50 of 59 pairs, and wrongly said 'wets' in 9 and 'does not wet' in 0, while guessing that metals alone are wetted gets 50. No nitride, silica or passivated face was among these. A search of twice the effort from another seed, on 25 random pairs of this sort, ended over 0.1 eV lower for 8 of 129 structures and as much higher for 1 (by at most 1.2 eV, or 11% of that one's binding against free atoms). It found 6 forms that the first hadn't, and missed 3. With a denser mesh (and a metal one layer thicker) or a wider sheet, the binding per atom of 12 clusters of four against free atoms moved by at most 0.09 eV (2%). Heaped less flat moved by at most 0.11 eV (10% of its mean size), but for one case whose new search missed the lowest heap, by 2.0 eV.", "doubts": ["The lone adatom sits in the cell's one vacancy, so a binding against lone adatoms or smaller clusters sets one cluster on one vacancy against parts that each have their own. It's far weaker than the binding of an atom that arrives over the perfect sheet, and a negative value doesn't mean that the atoms repel.", "Some of these results are doubtful; see the notes after them."], "note": "Its flat form's atoms differ in height by 1.0 Å, so that form isn't a level layer.", "energies_eV": {"heaped less flat, for the whole cluster (positive if flat is lower)": {"r²SCAN+rVV10": -2.59, "PBEsol": -2.95, "rev-vdW-DF2": -2.32}, "binding per atom, against lone adatoms": {"r²SCAN+rVV10": -0.6, "PBEsol": -0.71, "rev-vdW-DF2": -0.59}, "binding of the last atom, against a lone adatom": {"r²SCAN+rVV10": -0.48, "PBEsol": -0.58, "rev-vdW-DF2": -0.55}, "binding per atom, against free atoms": {"r²SCAN+rVV10": 2.63, "PBEsol": 2.97, "rev-vdW-DF2": 2.77}, "binding against two clusters, of 3 and 2 atoms": {"r²SCAN+rVV10": 1.11, "PBEsol": 1.08, "rev-vdW-DF2": 1.17}}, "agreement_on_the_sign": {"heaped less flat, for the whole cluster (positive if flat is lower)": "all 3 methods agree", "binding per atom, against lone adatoms": "all 3 methods agree"}, "structures_in_r²SCAN+rVV10": {"surface_cell_ang": [[12.69, 0.0], [-6.35, 10.99]], "flat": {"shape": "planar", "raised_atoms": 0, "distances_between_neighbours_ang": [2.68, 2.69, 2.75, 2.77, 2.78], "each_atom's_nearest_in_the_slab_ang": ["S 2.96", "S 3.88", "S 3.24", "S 3.52", "S 3.81"], "heights_over_the_clean_slab's_highest_atom_but_H_ang": [2.9, 2.53, 3.09, 3.34, 3.54], "largest_move_of_a_slab_atom_but_H_ang": 0.04, "bader_charge_e": 0.26, "atoms'_Hirshfeld_moments_muB": [0.3, 0.0, 0.1, -0.1, 0.4], "moment_of_the_cell_muB": 1.0, "highest_filled_and_lowest_empty_level_on_the_mesh_from_the_vacuum_eV": [-5.38, -5.01], "binding_within_the_cluster_lifted_off_and_frozen_eV": 9.48, "binding_of_that_frozen_cluster_to_the_slab_eV": 1.07, "distance_to_its_periodic_image_ang": 8.3, "atoms_from_its_middle_ang": ["Sb -1.40 -1.79 -0.18", "Sb 1.34 -1.86 -0.55", "Sb 2.23 0.60 0.01", "Sb -2.21 0.80 0.26", "Sb 0.04 2.26 0.46"], "nearest_slab_atoms_ang": ["S -1.69 -1.71 -3.12", "S 2.93 0.96 -3.12"]}, "heaped": {"shape": "three-dimensional", "raised_atoms": 4, "distances_between_neighbours_ang": [2.83, 2.83, 2.84, 2.84, 2.85, 2.91, 2.98], "each_atom's_nearest_in_the_slab_ang": ["S 3.40", "Mo 2.75, Mo 2.75, Mo 2.83", "S 4.68", "S 4.68", "S 3.28"], "heights_over_the_clean_slab's_highest_atom_but_H_ang": [2.76, 0.47, 4.3, 4.29, 2.7], "largest_move_of_a_slab_atom_but_H_ang": 0.16, "bader_charge_e": 0.4, "atoms'_Hirshfeld_moments_muB": [0.2, 0.0, 0.0, 0.0, 0.3], "moment_of_the_cell_muB": 1.0, "highest_filled_and_lowest_empty_level_on_the_mesh_from_the_vacuum_eV": [-4.71, -4.15], "binding_within_the_cluster_lifted_off_and_frozen_eV": 10.49, "binding_of_that_frozen_cluster_to_the_slab_eV": 2.65, "distance_to_its_periodic_image_ang": 9.6, "atoms_from_its_middle_ang": ["Sb -1.62 0.94 -0.15", "Sb -0.07 0.04 -2.43", "Sb 0.74 1.22 1.39", "Sb -0.69 -1.25 1.39", "Sb 1.64 -0.95 -0.20"], "nearest_slab_atoms_ang": ["Mo 1.51 1.02 -4.46", "Mo -0.13 -1.82 -4.46", "Mo -1.73 1.00 -4.50", "S 3.11 0.08 -2.95", "S 1.49 -2.73 -2.95", "S 1.49 2.86 -2.93", "S -1.73 -2.72 -2.93", "S -1.71 2.83 -2.97", "S -3.31 0.07 -2.97"]}}, "lone_adatom": {"binding_against_the_free_atom_eV": {"r²SCAN+rVV10": 3.23, "PBEsol": 3.67, "rev-vdW-DF2": 3.36}, "in_r²SCAN+rVV10": {"each_atom's_nearest_in_the_slab_ang": ["Mo 2.78, Mo 2.78, Mo 2.82, S 3.17, S 3.17"], "heights_over_the_clean_slab's_highest_atom_but_H_ang": [0.51], "largest_move_of_a_slab_atom_but_H_ang": 0.14, "bader_charge_e": 0.19, "atoms'_Hirshfeld_moments_muB": [0.2], "moment_of_the_cell_muB": 1.0, "highest_filled_and_lowest_empty_level_on_the_mesh_from_the_vacuum_eV": [-5.89, -5.67]}}, "free_atom's_unpaired_electrons": {"r²SCAN+rVV10": 3.0, "PBEsol": 3.0, "rev-vdW-DF2": 3.0, "HSE06+D3(BJ)": 3.0}, "clean_slab_in_r²SCAN+rVV10": {"band_edges_from_the_vacuum_on_a_3x3_mesh_through_Gamma_eV": [-6.02, -4.85]}, "other_runs": "Those of the lone adatom, the clean slab and the other references are in this pair's record of two atoms, and each smaller cluster's in its own.", "notes_on_the_results": {"doubts": ["Only the heaped cluster has an atom in the vacancy, so heaped less flat is largely the vacancy's binding, and not a preference of shape."]}, "run_times": ["relaxations with a learned potential, and not DFT, 5 runs (52 atoms): 1 to 19 s each on one shared H100.", "search for a cluster's structures on the learned potential PET-MAD-S v1.6.0 (52 atoms): 288 s on 8 vCPUs (AMD EPYC).", "search for a cluster's structures on the learned potential PET-OMat-S v1.0.0 (52 atoms): 438 s on 8 vCPUs (AMD EPYC).", "r²SCAN+rVV10 points of a first look at a cluster, in the DFT code, 9 runs (52 atoms): 53 to 191 s each on 8 vCPUs (AMD EPYC, AMD EPYC 9755, Intel Xeon).", "r²SCAN+rVV10 points of a first look at a cluster (first steps chosen on PET-MAD-S v1.6.0, corrected to them), in the DFT code, 7 runs (52 atoms): 63 to 254 s each on 8 vCPUs (AMD EPYC, AMD EPYC 9755, Intel Xeon).", "r²SCAN+rVV10 points of a first look at a cluster (first steps chosen on PET-OMat-S v1.0.0, corrected to them), in the DFT code, 4 runs (52 atoms): 80 to 194 s each on 8 vCPUs (AMD EPYC, AMD EPYC 9755).", "r²SCAN+rVV10 points that relax a cluster, in the DFT code, 4 runs (52 atoms): 47 to 468 s each on 8 vCPUs (AMD EPYC, Intel Xeon).", "r²SCAN+rVV10 points that relax a cluster (first steps chosen on PET-OMat-S v1.0.0, corrected to them), in the DFT code (52 atoms): 60 s on 8 vCPUs (AMD EPYC).", "r²SCAN+rVV10 points that relax a cluster, with the search for lower states, in the DFT code, 2 runs (52 atoms): 414 to 635 s each on 16 vCPUs (Intel Xeon).", "r²SCAN+rVV10 points that relax a cluster, with the search for lower states (first steps chosen on PET-OMat-S v1.0.0, corrected to them), in the DFT code (52 atoms): 325 s on 16 vCPUs (AMD EPYC).", "PBEsol points that relax a cluster, with the search for lower states, in the DFT code (52 atoms): 175 s on 16 vCPUs (AMD EPYC).", "rev-vdW-DF2 points that relax a cluster, with the search for lower states, in the DFT code (52 atoms): 159 s on 16 vCPUs (AMD EPYC).", "r²SCAN+rVV10 single points of a cluster lifted off its slab, with the search for lower states, in the DFT code, 2 runs (5 atoms): 105 to 226 s each on 8 vCPUs (Intel Xeon).", "PBEsol points that relax a cluster, with the search for lower states (first steps chosen on PET-OMat-S v1.0.0, corrected to them), in the DFT code (52 atoms): 108 s on 16 vCPUs (AMD EPYC).", "rev-vdW-DF2 points that relax a cluster, with the search for lower states (first steps chosen on PET-OMat-S v1.0.0, corrected to them), in the DFT code (52 atoms): 141 s on 16 vCPUs (AMD EPYC)."]}